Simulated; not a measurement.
{"formula": "AcSeCl", "space_group": "Pnma", "property": "effective masses", "method": {"name": "r²SCAN+rVV10 without spin–orbit coupling or phonons, as the bare bands' conductivity masses, averaged over each edge's carriers at 300 K", "program": "The DFT code and BoltzTraP2 26.3.1", "known_error": "In our tests against HSE06 with spin–orbit coupling, r²SCAN's mean masses were 8% off for the electrons of 12 semiconductors and 13% off for the holes of nine, which were mostly too light."}, "notes": ["A carrier's mass is the harmonic mean over directions.", "The distance to the next band is the least at one k-point, among the states within 0.1 eV of the edge.", "Spin–orbit coupling on its heavy atoms can change the masses markedly.", "The remaining notes are on the crystal's structure and ground state.", "The gap in r²SCAN+rVV10 is typically 20 to 30% too narrow, by our tests.", "With spin–orbit coupling a gap in r²SCAN+rVV10 is usually too narrow, so it needn't be nearer the real one than the gap without."], "values": {"electron_mass_mₑ": 0.51, "electron_masses_by_direction_mₑ": {"along b": 0.44, "along a": 0.49, "along c": 0.63}, "electron_density_of_states_mass_mₑ": 0.51, "effective_density_of_conduction_states_at_300_K_per_cm3": 9.1e+18, "conduction_bottom_at": "Γ", "distance_to_the_next_conduction_band_eV": 0.95, "hole_mass_mₑ": 1.0, "hole_masses_by_direction_mₑ": {"along c": 0.51, "along b": 1.6, "along a": 3.1}, "hole_density_of_states_mass_mₑ": 1.3, "effective_density_of_valence_states_at_300_K_per_cm3": 3.5e+19, "valence_top_at": "Γ", "distance_to_the_next_valence_band_eV": 0.09}, "structure": {"cell": {"a": 7.815, "b": 4.492, "c": 9.34}, "sites": [["Ac", "4c", 0.2402, 0.25, 0.1303], ["Se", "4c", 0.0435, 0.25, 0.8261], ["Cl", "4c", 0.1325, 0.25, 0.4403]], "relaxed_in": "r²SCAN+rVV10", "starting_structure": "a guess, made by putting other elements into another crystal's structure, and relaxing or resizing it with learned potentials"}, "ground_state": {"method": "r²SCAN+rVV10", "program": "dft", "energy_above_hull_meV_per_atom": 0, "magnetic_order": "none"}, "run_times": {"this_property": ["r²SCAN+rVV10 single point with band energies, 6 runs (12 atoms, 45 k-points): from 14 s (bands at 40 k-points) to 55 s (bands at 320 k-points) on 16 vCPUs, summing to 3.4 min.", "BoltzTraP2, band interpolation and Boltzmann transport (12 atoms, 4 bands, 386 irreducible k-points): 9 s on 4 vCPUs (AMD EPYC).", "Together these used 55 vCPU-minutes."]}}